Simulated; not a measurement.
{"series": "Diffusion of O along grain boundaries of Nb (bcc)", "what_changes": "the boundary", "about": "These values are gathered from the members' own records, and the series may have further members that aren't given here. A pair of members is compared in the methods that have both. The methods disagree on it if two put it in opposite orders, each by more than any stated margin, and it's otherwise too close to tell if one is within that margin. Signs are counted likewise. A percentage is null where the mean size is within the margin. Agreement between methods doesn't show that they're right.", "quantities": [{"quantity": "activation energy in the easiest direction, in eV", "methods_and_checks": ["r²SCAN forms and saddles in the DFT code, from a learned potential's search, with the other methods as single points on those structures, scaled to their own lattices. They're at 0 K, with one defect in a small periodic cell. Each activation energy counts from the lowest state in its own cell, so a boundary that binds the mover can have a higher one than the crystal and still carry more. H, B, C, N and O were made to travel only as interstitials. This sort missed its lab check, of activation energies in metals. Differences between guests in one metal were off by 0.41 eV, or 148% of their measured size. Differences between metals' self-diffusion were off by 0.50 eV, or 54% of their measured size. Most guests' measurements are of the triple product, which includes segregation, and were compared with the route's top over the guest in the perfect crystal. The median of three of our higher-energy boundaries stood for a polycrystal. Each was taken in its easiest direction, though a real polycrystal needs the harder ones too."], "members": [{"member": "Σ3 (112)[1-10] symmetric tilt boundary", "r²SCAN": 1.49, "PBEsol": 1.53, "RPBE": 1.31}, {"member": "Σ5 (310)[001] symmetric tilt boundary", "note": "For O as an interstitial, at the boundary: in its lowest form the two sides have sheared by 0.5 Å, which one defect couldn't do to a wide boundary, so its energy depends on the cell's coverage.", "r²SCAN": 0.48, "PBEsol": 0.42, "RPBE": 0.46}, {"member": "Σ9 (114)[1-10] symmetric tilt boundary", "r²SCAN": 1.08, "PBEsol": 1.02, "RPBE": 0.91}, {"member": "Σ5 (210)[001] symmetric tilt boundary", "r²SCAN": 1.09, "PBEsol": 1.07, "RPBE": 0.95}], "agreement": {"margin": 0.05, "all methods": {"on_each_member's_sign": {"agree": 4, "disagree": 0}, "on_each_pair's_order": {"agree": 5, "disagree": 0, "too_close_to_tell": 1}}, "PBEsol against r²SCAN": {"on_each_member's_sign": {"agree": 4, "disagree": 0}, "on_each_pair's_order": {"agree": 5, "disagree": 0, "too_close_to_tell": 1}, "mean_difference": -0.025, "mean_absolute_difference_as_percent_of_the_mean_size": 4.3, "mean_absolute_difference_in_changes_between_members_as_percent_of_their_mean_size": 11.2}, "RPBE against r²SCAN": {"on_each_member's_sign": {"agree": 4, "disagree": 0}, "on_each_pair's_order": {"agree": 5, "disagree": 0, "too_close_to_tell": 1}, "mean_difference": -0.128, "mean_absolute_difference_as_percent_of_the_mean_size": 12.3, "mean_absolute_difference_in_changes_between_members_as_percent_of_their_mean_size": 16.8}}}, {"quantity": "segregation energy of the lowest state, in eV (negative where it's bound)", "methods_and_checks": ["r²SCAN forms and saddles in the DFT code, from a learned potential's search, with the other methods as single points on those structures, scaled to their own lattices. They're at 0 K, with one defect in a small periodic cell. Each activation energy counts from the lowest state in its own cell, so a boundary that binds the mover can have a higher one than the crystal and still carry more. H, B, C, N and O were made to travel only as interstitials. This sort missed its lab check, of activation energies in metals. Differences between guests in one metal were off by 0.41 eV, or 148% of their measured size. Differences between metals' self-diffusion were off by 0.50 eV, or 54% of their measured size. Most guests' measurements are of the triple product, which includes segregation, and were compared with the route's top over the guest in the perfect crystal. The median of three of our higher-energy boundaries stood for a polycrystal. Each was taken in its easiest direction, though a real polycrystal needs the harder ones too."], "members": [{"member": "Σ3 (112)[1-10] symmetric tilt boundary", "r²SCAN": -0.23, "PBEsol": -0.29, "RPBE": -0.24}, {"member": "Σ5 (310)[001] symmetric tilt boundary", "note": "For O as an interstitial, at the boundary: in its lowest form the two sides have sheared by 0.5 Å, which one defect couldn't do to a wide boundary, so its energy depends on the cell's coverage.", "r²SCAN": -0.1, "PBEsol": -0.21, "RPBE": -0.25}, {"member": "Σ9 (114)[1-10] symmetric tilt boundary", "r²SCAN": 0.13, "PBEsol": 0.01, "RPBE": 0.04}, {"member": "Σ5 (210)[001] symmetric tilt boundary", "r²SCAN": -0.33, "PBEsol": -0.47, "RPBE": -0.38}], "agreement": {"margin": 0.05, "all methods": {"on_each_member's_sign": {"agree": 3, "disagree": 0, "too_close_to_tell": 1}, "on_each_pair's_order": {"agree": 5, "disagree": 0, "too_close_to_tell": 1}}, "PBEsol against r²SCAN": {"on_each_member's_sign": {"agree": 3, "disagree": 0, "too_close_to_tell": 1}, "on_each_pair's_order": {"agree": 6, "disagree": 0}, "mean_difference": -0.107, "mean_absolute_difference_as_percent_of_the_mean_size": 54.4, "mean_absolute_difference_in_changes_between_members_as_percent_of_their_mean_size": 16.6}, "RPBE against r²SCAN": {"on_each_member's_sign": {"agree": 3, "disagree": 0, "too_close_to_tell": 1}, "on_each_pair's_order": {"agree": 5, "disagree": 0, "too_close_to_tell": 1}, "mean_difference": -0.075, "mean_absolute_difference_as_percent_of_the_mean_size": 38.0, "mean_absolute_difference_in_changes_between_members_as_percent_of_their_mean_size": 30.5}}}, {"quantity": "activation energy in the easiest direction less the perfect crystal's, in eV", "methods_and_checks": ["r²SCAN forms and saddles in the DFT code, from a learned potential's search, with the other methods as single points on those structures, scaled to their own lattices. They're at 0 K, with one defect in a small periodic cell. Each activation energy counts from the lowest state in its own cell, so a boundary that binds the mover can have a higher one than the crystal and still carry more. H, B, C, N and O were made to travel only as interstitials. This sort missed its lab check, of activation energies in metals. Differences between guests in one metal were off by 0.41 eV, or 148% of their measured size. Differences between metals' self-diffusion were off by 0.50 eV, or 54% of their measured size. Most guests' measurements are of the triple product, which includes segregation, and were compared with the route's top over the guest in the perfect crystal. The median of three of our higher-energy boundaries stood for a polycrystal. Each was taken in its easiest direction, though a real polycrystal needs the harder ones too."], "members": [{"member": "Σ3 (112)[1-10] symmetric tilt boundary", "r²SCAN": 0.39, "PBEsol": 0.45, "RPBE": 0.39}, {"member": "Σ5 (310)[001] symmetric tilt boundary", "note": "For O as an interstitial, at the boundary: in its lowest form the two sides have sheared by 0.5 Å, which one defect couldn't do to a wide boundary, so its energy depends on the cell's coverage.", "r²SCAN": -0.63, "PBEsol": -0.66, "RPBE": -0.46}, {"member": "Σ9 (114)[1-10] symmetric tilt boundary", "r²SCAN": -0.02, "PBEsol": -0.06, "RPBE": -0.02}, {"member": "Σ5 (210)[001] symmetric tilt boundary", "r²SCAN": -0.01, "PBEsol": -0.01, "RPBE": 0.02}], "agreement": {"margin": 0.05, "all methods": {"on_each_member's_sign": {"agree": 2, "disagree": 0, "too_close_to_tell": 2}, "on_each_pair's_order": {"agree": 5, "disagree": 0, "too_close_to_tell": 1}}, "PBEsol against r²SCAN": {"on_each_member's_sign": {"agree": 2, "disagree": 0, "too_close_to_tell": 2}, "on_each_pair's_order": {"agree": 5, "disagree": 0, "too_close_to_tell": 1}, "mean_difference": -0.0025, "mean_absolute_difference_as_percent_of_the_mean_size": 12.4, "mean_absolute_difference_in_changes_between_members_as_percent_of_their_mean_size": 10.7}, "RPBE against r²SCAN": {"on_each_member's_sign": {"agree": 2, "disagree": 0, "too_close_to_tell": 2}, "on_each_pair's_order": {"agree": 5, "disagree": 0, "too_close_to_tell": 1}, "mean_difference": 0.05, "mean_absolute_difference_as_percent_of_the_mean_size": 19.0, "mean_absolute_difference_in_changes_between_members_as_percent_of_their_mean_size": 17.6}}}, {"quantity": "activation energy of that mover's dilute flux in the easiest direction less the perfect crystal's, in eV (with the segregation energy counted)", "methods_and_checks": ["r²SCAN forms and saddles in the DFT code, from a learned potential's search, with the other methods as single points on those structures, scaled to their own lattices. They're at 0 K, with one defect in a small periodic cell. Each activation energy counts from the lowest state in its own cell, so a boundary that binds the mover can have a higher one than the crystal and still carry more. H, B, C, N and O were made to travel only as interstitials. This sort missed its lab check, of activation energies in metals. Differences between guests in one metal were off by 0.41 eV, or 148% of their measured size. Differences between metals' self-diffusion were off by 0.50 eV, or 54% of their measured size. Most guests' measurements are of the triple product, which includes segregation, and were compared with the route's top over the guest in the perfect crystal. The median of three of our higher-energy boundaries stood for a polycrystal. Each was taken in its easiest direction, though a real polycrystal needs the harder ones too."], "members": [{"member": "Σ3 (112)[1-10] symmetric tilt boundary", "r²SCAN": 0.16, "PBEsol": 0.16, "RPBE": 0.15}, {"member": "Σ5 (310)[001] symmetric tilt boundary", "note": "For O as an interstitial, at the boundary: in its lowest form the two sides have sheared by 0.5 Å, which one defect couldn't do to a wide boundary, so its energy depends on the cell's coverage.", "r²SCAN": -0.73, "PBEsol": -0.87, "RPBE": -0.71}, {"member": "Σ9 (114)[1-10] symmetric tilt boundary", "r²SCAN": 0.11, "PBEsol": -0.05, "RPBE": 0.02}, {"member": "Σ5 (210)[001] symmetric tilt boundary", "r²SCAN": -0.35, "PBEsol": -0.49, "RPBE": -0.35}], "agreement": {"margin": 0.05, "all methods": {"on_each_member's_sign": {"agree": 3, "disagree": 0, "too_close_to_tell": 1}, "on_each_pair's_order": {"agree": 5, "disagree": 0, "too_close_to_tell": 1}}, "PBEsol against r²SCAN": {"on_each_member's_sign": {"agree": 3, "disagree": 0, "too_close_to_tell": 1}, "on_each_pair's_order": {"agree": 5, "disagree": 0, "too_close_to_tell": 1}, "mean_difference": -0.11, "mean_absolute_difference_as_percent_of_the_mean_size": 32.6, "mean_absolute_difference_in_changes_between_members_as_percent_of_their_mean_size": 15.3}, "RPBE against r²SCAN": {"on_each_member's_sign": {"agree": 3, "disagree": 0, "too_close_to_tell": 1}, "on_each_pair's_order": {"agree": 5, "disagree": 0, "too_close_to_tell": 1}, "mean_difference": -0.02, "mean_absolute_difference_as_percent_of_the_mean_size": 8.9, "mean_absolute_difference_in_changes_between_members_as_percent_of_their_mean_size": 10.9}}}]}